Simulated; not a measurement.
{"property": "energy of a planar fault", "crystal": "C", "structure": "diamond-cubic", "fault": "slip by 1/2[1 -1 0] on (1 1 1), in the shuffle set", "condition": "+3% of normal strain", "method": "r²SCAN, with plane waves and PAW, in a periodic cell.", "no_result": "Under this strain's 33.3 GPa of tension the crystal cleaved part of the way along the slip.", "run_times": ["r²SCAN relaxation of the perfect crystal, in the DFT code (2 atoms): 6 s on 8 vCPUs (AMD EPYC).", "a search of paths of slip on the learned potential PET-MAD (12 atoms): 23 s on 16 vCPUs (AMD EPYC).", "r²SCAN single points of the perfect crystal, in the DFT code (20 atoms): 17 s on 8 vCPUs (AMD EPYC).", "r²SCAN relaxations and single points along a slip, in the DFT code (20 atoms): 117 s on 16 vCPUs (AMD EPYC)."]}